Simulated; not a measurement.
{"material": "Pt2CuIn", "structure_type": "space group P4/mmm", "space_group": "P4/mmm (123)", "method": "Plane-wave PAW DFT in our DFT code, on a perfect, fully ordered crystal. r²SCAN, PBEsol and RPBE each relaxed it at 0 K within its space group, and searched its primitive cell for a lower electronic or magnetic state. Each keeps its own lattice. The main method is r²SCAN, whose lattice and moments any further method takes, with no such search. Spin–orbit coupling is left out unless it's named. The values are thermal means at 295 K over the interpolated bands' Fermi surface, of both spins. ρλ is the resistivity times the mean free path if every state has the same path, and at equal specularity and reflection a lower one usually means that walls and grain boundaries cost less. Its mean is that of the mean conductivity. The ballistic conductance is per area of the named plane. Sheets are counted in the double-zone scheme where the space group sticks bands together. VASP's values are at 0 K, by linear tetrahedra on its own bands. These values have no lab check of their own.", "conventional_cell_by_method": {"r²SCAN": {"a_A": 4.0411, "c_A": 3.7763}, "PBEsol": {"a_A": 4.0095, "c_A": 3.7749}, "RPBE": {"a_A": 4.107, "c_A": 3.8536}}, "primitive_cell_in_r²SCAN": {"vectors_A": [[4.0411, 0.0, 0.0], [0.0, 4.0411, 0.0], [0.0, 0.0, 3.7763]], "fractional_sites": [["Pt", 0.0, 0.5, 0.5], ["Pt", 0.5, 0.0, 0.5], ["Cu", 0.0, 0.0, 0.0], ["In", 0.5, 0.5, 0.0]]}, "by_method": {"r²SCAN": {"rho_lambda_1e-16_ohm_m2": {"along a": 18.3, "along c": 11.4, "mean": 15.2}, "ballistic_conductance_1e15_S_m2": {"(001)": 0.575, "(100)": 0.433, "(110)": 0.439, "(101)": 0.532, "(111)": 0.508, "mean over all planes": 0.494}, "area_of_both_spins_per_A2": 20.1, "mean_speed_1e5_m_s": 8.46, "states_per_eV_and_atom": 0.254}, "PBEsol": {"rho_lambda_1e-16_ohm_m2": {"along a": 18.5, "along c": 11.5, "mean": 15.4}, "ballistic_conductance_1e15_S_m2": {"(001)": 0.567, "(100)": 0.431, "(110)": 0.429, "(101)": 0.525, "(111)": 0.499, "mean over all planes": 0.488}, "area_of_both_spins_per_A2": 19.9, "mean_speed_1e5_m_s": 7.96, "states_per_eV_and_atom": 0.261}, "RPBE": {"rho_lambda_1e-16_ohm_m2": {"along a": 19.2, "along c": 12.1, "mean": 16.1}, "ballistic_conductance_1e15_S_m2": {"(001)": 0.541, "(100)": 0.41, "(110)": 0.417, "(101)": 0.502, "(111)": 0.479, "mean over all planes": 0.467}, "area_of_both_spins_per_A2": 19.0, "mean_speed_1e5_m_s": 7.58, "states_per_eV_and_atom": 0.285}, "r²SCAN with spin–orbit coupling": {"rho_lambda_1e-16_ohm_m2": {"along a": 19.2, "along c": 11.7, "mean": 15.8}, "ballistic_conductance_1e15_S_m2": {"(001)": 0.55, "(100)": 0.413, "(110)": 0.418, "(101)": 0.513, "(111)": 0.487, "mean over all planes": 0.474}, "area_of_both_spins_per_A2": 19.3, "mean_speed_1e5_m_s": 7.83, "states_per_eV_and_atom": 0.26}, "LAK": {"rho_lambda_1e-16_ohm_m2": {"along a": 17.7, "along c": 11.2, "mean": 14.8}, "ballistic_conductance_1e15_S_m2": {"(001)": 0.585, "(100)": 0.445, "(110)": 0.452, "(101)": 0.544, "(111)": 0.521, "mean over all planes": 0.506}, "area_of_both_spins_per_A2": 20.6, "mean_speed_1e5_m_s": 8.64, "states_per_eV_and_atom": 0.254}, "TASK": {"rho_lambda_1e-16_ohm_m2": {"along a": 17.5, "along c": 11.2, "mean": 14.7}, "ballistic_conductance_1e15_S_m2": {"(001)": 0.587, "(100)": 0.448, "(110)": 0.458, "(101)": 0.546, "(111)": 0.524, "mean over all planes": 0.509}, "area_of_both_spins_per_A2": 20.8, "mean_speed_1e5_m_s": 9.03, "states_per_eV_and_atom": 0.247}, "HSE06": {"rho_lambda_1e-16_ohm_m2": {"along a": 16.5, "along c": 10.2, "mean": 13.7}, "ballistic_conductance_1e15_S_m2": {"(001)": 0.65, "(100)": 0.475, "(110)": 0.495, "(101)": 0.592, "(111)": 0.563, "mean over all planes": 0.549}, "area_of_both_spins_per_A2": 22.4, "mean_speed_1e5_m_s": 10.4, "states_per_eV_and_atom": 0.226}, "r²SCAN in VASP": {"rho_lambda_1e-16_ohm_m2": {"along a": 19.0, "along c": 12.0, "mean": 15.9}, "ballistic_conductance_1e15_S_m2": {"(001)": 0.549, "(100)": 0.419, "(110)": 0.413, "(101)": 0.489, "(111)": 0.455, "mean over all planes": 0.473}, "area_of_both_spins_per_A2": 19.3, "mean_speed_1e5_m_s": 8.22, "states_per_eV_and_atom": 0.246}}, "mean_rho_lambda": {"range_across_methods_as_percent_of_their_mean": 16.0, "over_copper's_in_the_same_functional": {"r²SCAN": 2.31, "PBEsol": 2.36, "RPBE": 2.32, "r²SCAN with spin–orbit coupling": 2.4, "LAK": 2.25, "TASK": 2.24, "HSE06": 2.08, "r²SCAN in VASP": 2.42}}, "sheets_in_r²SCAN_at_0_K_with_at_least_1_percent_of_the_area": [{"copies": 1, "form": "closed, around holes", "percent_of_the_area": 56.0, "mean_speed_1e5_m_s": 9.03}, {"copies": 1, "form": "open", "percent_of_the_area": 31.0, "mean_speed_1e5_m_s": 7.19}, {"copies": 1, "form": "closed, around electrons", "percent_of_the_area": 10.0, "mean_speed_1e5_m_s": 8.65}, {"copies": 2, "form": "closed, around holes", "percent_of_the_area": 2.8, "mean_speed_1e5_m_s": 9.18}], "percent_of_the_projected_states_within_0.1_eV_of_the_Fermi_level_in_r²SCAN": {"Pt s": 7, "Pt p": 5, "Pt d": 44, "Cu s": 1, "Cu p": 2, "Cu d": 14, "In s": 8, "In p": 19}, "run_times": ["r²SCAN relaxation of the crystal, with a search for lower electronic states, in our DFT code (4 atoms): 52 s on 32 vCPUs (AMD EPYC).", "PBEsol relaxation of the crystal, with a search for lower electronic states, in our DFT code (4 atoms): 30 s on 32 vCPUs (AMD EPYC).", "RPBE relaxation of the crystal, with a search for lower electronic states, in our DFT code (4 atoms): 32 s on 32 vCPUs (AMD EPYC).", "r²SCAN Fermi surface, in our DFT code (4 atoms): 19 s on 16 vCPUs (Intel Xeon 6975P-C).", "PBEsol Fermi surface, in our DFT code (4 atoms): 9 s on 16 vCPUs (Intel Xeon).", "RPBE Fermi surface, in our DFT code (4 atoms): 11 s on 16 vCPUs (AMD EPYC).", "r²SCAN with spin–orbit coupling Fermi surface, in our DFT code (4 atoms): 28 s on 16 vCPUs (AMD EPYC).", "LAK Fermi surface, in our DFT code (4 atoms): 17 s on 16 vCPUs (Intel Xeon).", "TASK Fermi surface, in our DFT code (4 atoms): 14 s on 16 vCPUs (Intel Xeon).", "HSE06 Fermi surface, in our DFT code (4 atoms): 34 s on 16 vCPUs (Intel Xeon Platinum 8488C)."]}